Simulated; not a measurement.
{"formula": "BaSn4(PO4)6", "space_group": "R-3", "property": "elastic stiffness", "method": {"name": "r²SCAN, from the stresses under strains of about 1% with the atoms relaxed, at 0 K", "program": "dft", "known_error": "In our tests of r²SCAN on semiconductors and insulators without moments, the bulk modulus was typically 6% from the measured one (167 crystals), and the shear modulus 4%, mostly too high (57)."}, "notes": ["The constants are the independent ones, in Voigt's notation, with x along a and y in the plane of a and b.", "The first three moduli are a polycrystal's, as Hill's means of Reuss's and Voigt's bounds, and they give the sound speeds and the Debye temperature. The hydrostatic bulk modulus is a single crystal's, in the limit of zero pressure. The minimum conductivity is Cahill's estimate of what vibrations alone would carry in the same solid fully disordered, at high temperature, and isn't the crystal's.", "An elastically stable crystal can still have unstable vibrations.", "The values leave out spin–orbit coupling.", "The remaining notes are on the crystal's structure and ground state.", "The gap in r²SCAN is typically 20 to 30% too narrow, by our tests."], "values": {"bulk_modulus_GPa": 68.4, "shear_modulus_GPa": 52.6, "young_modulus_GPa": 126, "poisson_ratio": 0.19, "elastically_stable": true, "elastic_constants_GPa": {"C11": 112, "C12": 17.1, "C13": 54.0, "C33": 180, "C44": 65.9, "C14": -8.2, "C15": 1.0}, "density_g_per_cm3": 4.13, "hydrostatic_bulk_modulus_GPa": 63.9, "bulk_modulus_bounds_GPa": [63.9, 72.8], "shear_modulus_bounds_GPa": [50.6, 54.6], "universal_anisotropy_index": 0.53, "bulk_over_shear_modulus": 1.3, "young_moduli_along_x_y_z_GPa": [95.3, 95.3, 135], "linear_compressibilities_along_x_y_z_per_TPa": [7.2, 7.2, 1.23], "longitudinal_sound_speed_km_per_s": 5.79, "transverse_sound_speed_km_per_s": 3.57, "mean_sound_speed_km_per_s": 3.94, "debye_temperature_K": 491, "minimum_lattice_thermal_conductivity_W_per_m_K": 1.3}, "structure": {"cell": {"a": 8.311, "c": 23.826}, "sites": [["Ba", "3a", 0, 0, 0], ["Sn", "6c", 0, 0, 0.1493], ["Sn", "6c", 0, 0, 0.3469], ["P", "18f", 0.002, 0.2904, 0.2506], ["O", "18f", 0.0224, 0.2112, 0.1953], ["O", "18f", 0.035, 0.8319, 0.0925], ["O", "18f", 0.0827, 0.859, 0.397], ["O", "18f", 0.0913, 0.8575, 0.7026]], "relaxed_in": "r²SCAN", "starting_structure": "a guess, made by putting other elements into another crystal's structure, and relaxing or resizing it with learned potentials"}, "ground_state": {"method": "r²SCAN", "program": "dft", "energy_above_hull_meV_per_atom": 0, "magnetic_order": "none"}, "run_times": {"this_property": ["r²SCAN relaxation in a fixed cell for the elastic constants, 5 runs (35 atoms, 50 k-points): from 10 s (2 steps) to 37 s (5 steps) on 16 vCPUs (AMD EPYC), summing to 2.4 min."]}}